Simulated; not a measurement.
{"reaction": "PtCl2(CO)2 + H2O2 → Pt(OOH)Cl(CO)2 + HCl", "what": "Protolysis in the gas: the OOH of H2O2 takes the place of Cl on Pt, and that leaves with its H.", "about": "One reaction of two uncharged molecules in the gas. The first is a precursor for atomic layer or chemical vapour deposition, a fragment of one or the product of its earlier exchanges, and the other a co-reactant, etchant, by-product or radical that it may meet. Such reactions run where doses overlap, and are only analogues of those on a surface. The reaction was listed by rule, so the same pair may react faster in another way, and its molecules may never have been made. Each is taken as a monomer, though some, such as BH3 and many of Al's, dimerise. Formulas show which atoms are joined, and no multiple bonds.", "method": {"program": "PySCF 2.15.1, in Gaussian basis sets with density fitting. Elements beyond Kr have scalar-relativistic core potentials, and lighter ones no relativity.", "search": "The learned potential OrbMol-v2 searched each molecule's shapes, conformers and spins. It sought the path from random guesses with the bonds half made, and by drawing the free molecules together, and followed each saddle down on both sides. Isomers of one complex are taken to interconvert freely.", "structures": "The lowest few forms of each molecule and the lowest path's saddles were relaxed in ωB97X-D3(BJ), in def2-TZVP with def2-SVP on C and H. So were that path's intermediates, and the reactants' complex and the deepest one where the potential binds them by over 34 kJ/mol, in one whole spin. That functional also gave the harmonic vibrations (by finite differences), the dipoles, the Mayer bond orders and the Hirshfeld charges, whose free atoms are spherical, spin-restricted Hartree–Fock ones.", "energies": "Single points on those structures in def2-TZVPD, with no counterpoise correction. ωB97M-V is the main method, and each molecule has the spin that is lowest in it. Open shells are unrestricted, and so is a singlet saddle, pair's complex or molecule with a partly filled d shell, where ωB97X-D3(BJ) finds that lower. Those states were tested for stability only in that functional, from which the others start. The d⁰ molecules of Cr, Ru and Os were tested too, unless a doubt says otherwise, but are taken as open shells only where all four functionals prefer that by 8 kJ/mol or more, since exact exchange favours it. Other singlet molecules are restricted and untested. r²SCAN has no exact exchange, and usually puts barriers too low. Spin–orbit coupling is left out, but for the levels of free O, OH and halogen atoms, which are from separate first-order PBE0 runs in our DFT code.", "CCSD(T)": "On restricted Hartree–Fock orbitals with a frozen core, in def2-TZVPP, plus MP2's change on going to def2-QZVPP. It isn't extrapolated to a complete basis. Transition metals' outer s and p shells, and the d shells of Ga to Br and In to I, are correlated in these valence bases with no counterpoise correction, which overbinds their saddles and complexes (by up to 26 kJ/mol, or 39%, in a few tests in MP2).", "thermal_terms": "Ideal gases at 1 bar, of rigid rotors with unscaled harmonic vibrations, each in one conformer. The entropy of modes under about 100 cm⁻¹ is damped by Grimme's formula. All the methods share these terms.", "rates": "Transition-state theory from the free reactants over each saddle, with Eckart's tunnelling. That is in series with their meeting, as hard spheres 5 Å across, and with the products' parting, by detailed balance with such a meeting (or for a single product, with its falling apart at kT/h). They're forward rates, in the limit of high pressure, with any complex in a steady state. An error of 10 kJ/mol changes one eightfold at 300 °C. The shared entropies' error can be tenfold too, and isn't in the spread."}, "known_errors": ["Against measurements on small molecules, ωB97M-V missed three of our five marks. Its reaction enthalpies are off by 7 kJ/mol on average (8%) in 27 cases with no transition metal, which passed, and by 20 (24%) in 14 with one, which missed. Its 16 rates of abstraction are off threefold on average, which passed. Its 12 other rates are off twentyfold, and their changes between like cases by 106%, which missed. The worst are its only two of transition metals: Ti(NMe2)4 with NH3 is ten million times too slow, for no known reason, and Fe(CO)4 with H2, which changes spin, 20,000 times too fast. Its 20 activation energies are off by 7 kJ/mol (42%), which missed. In that order CCSD(T), which lacks that Ti case, is off by 6%, 16%, elevenfold, eightfold and 21%. Four more cases have no calculated rate. Nearly all the rates are of silanes and germanes, and none is of Mo, W, Ru, Rh or Ir, nor of an exchange between centres, a silylation, an addition to an oxo or a transfer of O.", "In 47 random cases with a rate, most of them small, a separate search from other random starts gave one over ten times higher in 1 (2%), by 300,000 times, and over ten times lower in 2.", "DFT refines only the potential's lowest saddle for a stage, unless that fails. "], "molecules": {"PtCl2(CO)2": {"spin": "singlet", "reacting_bonds": ["Pt–Cl 2.28 Å, order 0.81"], "charges_e": ["Pt +0.33"], "dipole_D": 5.68, "symmetry_number": 2}, "H2O2": {"spin": "singlet", "reacting_bonds": ["H–O 0.97 Å, order 0.98"], "dipole_D": 1.85, "symmetry_number": 2}, "Pt(OOH)Cl(CO)2": {"spin": "singlet", "reacting_bonds": ["Pt–O 1.96 Å, order 0.73; summed over that group's 2 donor atoms, 0.76"], "charges_e": ["Pt +0.36"], "dipole_D": 4.86, "symmetry_number": 1}, "HCl": {"spin": "singlet", "reacting_bonds": ["H–Cl 1.28 Å, order 0.99"], "dipole_D": 1.26, "symmetry_number": 1}}, "reaction_enthalpy_at_298_K_kJ_mol": {"ωB97M-V": 60.7, "PW6B95-D3(BJ)": 61.3, "PBE0-D3(BJ)": 63.1, "r²SCAN-D4": 46.1, "CCSD(T)": 55.6, "range": "17.0 kJ/mol, 30% of their mean size", "signs": "agree"}, "of_which_zero_point_kJ_mol": -10.1, "reaction_entropy_at_298_K_J_mol_K": -9.2, "ωB97M-V_reaction_free_energy_at_1_bar_kJ_mol": {"100 °C": 64.2, "200 °C": 65.1, "300 °C": 65.8, "400 °C": 66.4}, "paths": [{"whole_spin": "singlet", "tries": 320, "path": "The lowest found. A lower one may exist.", "stages": [{"saddle_between": "the reactants' complex and the products' complex, by descents in DFT", "imaginary_mode_cm-1": "115i", "enthalpy_over_the_free_reactants_at_298_K_kJ_mol": {"ωB97M-V": 63.5, "PW6B95-D3(BJ)": 67.7, "PBE0-D3(BJ)": 66.2, "r²SCAN-D4": 53.4, "CCSD(T)": 65.2, "range": "14.3 kJ/mol, 23% of their mean size", "signs": "agree"}, "of_which_zero_point_kJ_mol": 5.8, "entropy_at_298_K_J_mol_K": -171.6, "parting": ["Pt–Cl 3.02 Å, order 0.26", "H–O 1.01 Å, order 0.84"], "forming": ["Pt–O 2.11 Å, order 0.40; summed over that group's 2 donor atoms, 0.44", "H–Cl 2.07 Å, order 0.15"], "other_bonds_between_the_two": ["Cl–H 2.09 Å, order 0.19"], "charge_on_the_first_reactants_atoms_e": -0.04, "structure_Å": "Pt 0.00 0.00 0.00; C -1.24 -0.41 1.44; O -1.96 -0.62 2.27; C -0.35 1.83 0.00; O -0.54 2.95 -0.03; Cl 1.40 0.39 -1.74; Cl -1.91 -2.16 -0.87; O 0.74 -1.98 -0.07; H 0.15 -2.28 -0.83; O 0.23 -2.79 0.99; H -0.70 -2.93 0.65"}], "lowest_complexes_found": [{"what": "the reactants' complex", "enthalpy_over_the_free_reactants_at_298_K_kJ_mol": {"ωB97M-V": -29.0, "PW6B95-D3(BJ)": -25.1, "PBE0-D3(BJ)": -26.0, "r²SCAN-D4": -26.7, "range": "3.9 kJ/mol, 15% of their mean size", "signs": "agree"}, "entropy_at_298_K_J_mol_K": -131.0, "parting": ["Pt–Cl 2.30 Å, order 0.74", "H–O 0.98 Å, order 0.94"], "forming": ["Pt–O 3.22 Å, order 0.04", "H–Cl 2.28 Å, order 0.09"], "charge_on_the_first_reactants_atoms_e": 0.05}]}], "rates": {"°C": [100, 200, 300, 400], "log10_rate_constant_cm3_per_molecule_and_s": {"ωB97M-V": [-24.3, -22.3, -21.0, -20.0], "PW6B95-D3(BJ)": [-24.9, -22.8, -21.3, -20.3], "PBE0-D3(BJ)": [-24.7, -22.6, -21.2, -20.2], "r²SCAN-D4": [-22.9, -21.2, -20.0, -19.2], "CCSD(T)": [-24.5, -22.5, -21.1, -20.1], "range": [2.0, 1.6, 1.3, 1.1]}, "ωB97M-V_log10_chance_per_collision": [-14.9, -12.9, -11.6, -10.7], "ωB97M-V_limited_at_300_°C_by": "a saddle", "ωB97M-V_tunnelling_factor_at_the_highest_saddle": [1.0, 1.0, 1.0, 1.0]}, "run_times": ["search over shapes, conformers and spins, with the learned potential OrbMol-v2, 4 runs (2 to 9 atoms): 10 to 42 s each on 4 vCPUs (AMD EPYC).", "ωB97X-D3(BJ) relaxations and vibrations, and single points in four functionals, in PySCF (7 atoms): 2,332 s on 16 vCPUs (AMD EPYC).", "ωB97X-D3(BJ) relaxations and vibrations, and single points in four functionals, in PySCF, 2 runs (2 to 4 atoms): 8 to 23 s each on 4 vCPUs (AMD EPYC).", "ωB97X-D3(BJ) relaxations and vibrations, and single points in four functionals, in PySCF (9 atoms): 1,580 s on 8 vCPUs (Intel Xeon).", "search for a reaction's path, with the learned potential OrbMol-v2, 3 runs (11 atoms): 234 to 492 s each on 16 vCPUs (AMD EPYC).", "ωB97X-D3(BJ) saddle search and vibrations, and single points in four functionals, in PySCF (11 atoms): 2,878 s on 8 vCPUs (AMD EPYC).", "ωB97X-D3(BJ) relaxation of a complex, its vibrations, and single points in four functionals, in PySCF (11 atoms): 2,195 s on 8 vCPUs (AMD EPYC).", "CCSD(T) in a triple-zeta basis, and MP2 in that and a quadruple-zeta one, in PySCF (11 atoms): 4,227 s on 32 vCPUs (AMD EPYC).", "CCSD(T) in a triple-zeta basis, and MP2 in that and a quadruple-zeta one, in PySCF, 2 runs (7 to 9 atoms): 822 to 1,230 s each on 16 vCPUs (AMD EPYC).", "CCSD(T) in a triple-zeta basis, and MP2 in that and a quadruple-zeta one, in PySCF, 2 runs (2 to 4 atoms): 4 to 10 s each on 4 vCPUs (AMD EPYC)."]}